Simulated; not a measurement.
{"material": "amorphous Si₄₄Sr₄₄Al₁₂ oxide", "family": "silicate, aluminate and oxynitride glasses", "design": {"Al": 12, "Mg": 0, "Sr": 44, "La": 0, "Y": 0, "Sc": 0, "Ta": 0, "Ti": 0, "nitrogen": 0}, "nominal_atomic_percent": {"Si": 17.6, "Sr": 17.6, "Al": 4.8, "O": 60.0}, "method": "One small cell of this glass, which a learned potential quenched from the melt. r²SCAN in the DFT code relaxed the atoms without spin, in a cell whose volume the potential had set, and HSE06 was run on the result. A gap lies between a cell's highest filled and lowest empty levels at Γ, so tail and defect states count. The formation energy is from the elements' crystals and O₂ and N₂ molecules, with no correction. The quench is many orders of magnitude faster than any real melt's, and the glass has no hydrogen or pores, so a deposited film may be denser or lighter. This composition may crystallise or unmix when it is really melted.", "check_against_measurements": "None of these values has been checked against measurements.", "atoms_in_the_cell": {"Al": 4, "O": 48, "Si": 14, "Sr": 14}, "shows_crystalline_order": false, "formation_energy_ev_per_atom": -3.141, "r2scan_gap_ev": 4.297, "hse06_gap_ev": 5.363, "relaxation": {"converged": true, "steps": 8, "energy_change_ev": -0.115, "largest_force_left_ev_per_angstrom": 0.035}, "structure_from_the_learned_potential": {"cubic_cell_side_angstrom": 10.651, "positions_angstrom": {"Al": [[6.593, 1.341, 7.066], [7.055, 5.636, 3.657], [7.696, 7.908, 1.733], [6.103, 3.374, 4.639]], "O": [[6.569, 10.33, 6.515], [3.159, 9.983, 3.144], [9.243, 5.725, 9.702], [2.128, 10.218, 5.474], [4.749, 3.432, 6.032], [5.344, 4.596, 8.412], [0.559, 4.036, 8.786], [8.557, 0.647, 10.637], [7.57, 3.951, 3.671], [10.474, 1.116, 8.774], [1.781, 10.217, 8.037], [1.732, 1.394, 3.751], [7.981, 1.292, 8.131], [2.062, 5.556, 7.287], [6.217, 7.925, 7.438], [4.906, 9.33, 1.578], [2.686, 6.294, 4.766], [10.402, 9.136, 9.32], [8.938, 4.348, 7.363], [5.545, 5.193, 4.463], [1.057, 3.364, 6.18], [7.941, 9.235, 2.829], [9.58, 4.911, 1.56], [5.138, 2.392, 3.426], [2.998, 3.24, 8.119], [0.868, 6.263, 0.323], [0.506, 9.643, 3.425], [2.465, 9.899, 0.497], [6.651, 6.552, 2.231], [1.075, 3.773, 3.058], [5.254, 8.697, 4.983], [9.779, 2.139, 3.82], [0.244, 6.768, 5.627], [5.231, 9.773, 9.645], [4.29, 7.324, 10.627], [3.79, 3.908, 1.629], [9.014, 3.131, 9.762], [0.332, 1.808, 1.455], [9.295, 7.535, 1.092], [2.27, 7.941, 6.915], [7.017, 2.149, 5.59], [6.105, 2.907, 0.932], [5.257, 1.933, 8.027], [9.974, 10.084, 6.81], [8.132, 6.483, 4.72], [6.841, 8.133, 0.183], [4.035, 1.208, 1.333], [4.141, 9.737, 7.132]], "Si": [[1.78, 10.428, 3.927], [0.517, 2.245, 3.008], [4.619, 3.401, 7.64], [4.799, 2.644, 1.816], [0.1, 10.214, 8.199], [3.556, 10.298, 1.588], [5.277, 8.609, 0.081], [9.573, 4.385, 8.821], [1.772, 6.613, 6.032], [9.922, 6.126, 0.566], [1.634, 4.001, 7.521], [2.599, 9.499, 6.8], [8.979, 1.533, 9.389], [5.543, 9.04, 6.517]], "Sr": [[6.279, 10.614, 3.839], [9.443, 8.563, 4.826], [1.503, 3.953, 0.677], [5.643, 5.253, 0.108], [6.864, 5.747, 6.788], [8.425, 2.754, 1.672], [7.705, 9.335, 8.868], [9.592, 1.956, 6.193], [3.597, 0.789, 9.334], [9.965, 4.855, 4.382], [10.325, 9.965, 1.107], [2.063, 7.781, 9.639], [3.062, 3.887, 4.349], [4.351, 7.274, 3.364]]}}, "structure_relaxed_by_dft": {"cubic_cell_side_angstrom": 10.651, "positions_angstrom": {"Al": [[6.591, 1.349, 7.051], [7.085, 5.623, 3.638], [7.7, 7.902, 1.731], [6.112, 3.373, 4.607]], "O": [[6.552, 10.331, 6.509], [3.17, 10.049, 3.14], [9.235, 5.761, 9.575], [2.153, 10.211, 5.471], [4.768, 3.501, 6.057], [5.312, 4.599, 8.454], [0.547, 4.068, 8.772], [8.562, 0.667, 10.623], [7.591, 3.941, 3.662], [10.462, 1.123, 8.753], [1.799, 10.222, 8.044], [1.718, 1.428, 3.795], [7.988, 1.259, 8.106], [2.117, 5.536, 7.284], [6.234, 7.929, 7.433], [4.939, 9.378, 1.611], [2.718, 6.282, 4.786], [10.433, 9.157, 9.356], [8.942, 4.323, 7.27], [5.551, 5.18, 4.4], [1.059, 3.352, 6.202], [7.966, 9.229, 2.821], [9.607, 4.875, 1.387], [5.136, 2.372, 3.424], [2.991, 3.22, 8.133], [0.851, 6.309, 0.228], [0.523, 9.67, 3.43], [2.488, 9.914, 0.499], [6.673, 6.538, 2.216], [0.994, 3.793, 3.13], [5.258, 8.676, 4.981], [9.754, 2.079, 3.834], [0.259, 6.726, 5.679], [5.208, 9.756, 9.661], [4.292, 7.343, 0.076], [3.743, 3.893, 1.67], [8.993, 3.145, 9.695], [0.335, 1.812, 1.498], [9.278, 7.519, 1.041], [2.257, 7.949, 6.912], [7.016, 2.147, 5.574], [6.093, 2.953, 0.96], [5.259, 1.939, 8.025], [10.01, 10.044, 6.817], [8.125, 6.471, 4.729], [6.833, 8.166, 0.196], [4.038, 1.231, 1.307], [4.146, 9.716, 7.156]], "Si": [[1.791, 10.462, 3.926], [0.491, 2.254, 3.045], [4.613, 3.407, 7.655], [4.788, 2.663, 1.829], [0.118, 10.218, 8.215], [3.574, 10.324, 1.591], [5.272, 8.626, 0.126], [9.555, 4.39, 8.739], [1.796, 6.602, 6.047], [9.908, 6.141, 0.455], [1.638, 4.001, 7.534], [2.602, 9.503, 6.799], [8.965, 1.545, 9.369], [5.542, 9.041, 6.516]], "Sr": [[6.261, 10.582, 3.806], [9.476, 8.502, 4.829], [1.411, 3.993, 0.753], [5.667, 5.261, 0.126], [6.77, 5.734, 6.741], [8.442, 2.785, 1.66], [7.699, 9.33, 8.897], [9.638, 1.846, 6.182], [3.615, 0.783, 9.339], [9.907, 4.774, 4.628], [10.318, 9.985, 1.138], [2.099, 7.817, 9.637], [3.035, 3.852, 4.357], [4.361, 7.215, 3.361]]}}, "run_times": ["a learned potential's quench at 7 K/ps in LAMMPS, 4 melts to a run, 4 runs (400 atoms): 3,091 to 3,201 s each on 4 vCPUs (AMD EPYC).", "a learned potential's quench of 6 small cells in LAMMPS (80 atoms): 279 s on 4 vCPUs (AMD EPYC).", "r²SCAN relaxation, 6 runs (80 atoms): 18 to 82 s each on 16 vCPUs (AMD EPYC).", "r²SCAN single point, 6 runs (80 atoms): 7 to 15 s each on 16 vCPUs (AMD EPYC, Intel Xeon).", "HSE06 single point, 6 runs (80 atoms): 14 to 30 s each on 16 vCPUs (AMD EPYC, Intel Xeon)."]}